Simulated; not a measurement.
{"material": "Imm2 Cu₂SnTe₃(010) on Pnma GdAlO₃(001)", "family": "metals on semiconductors and insulators", "design": {"substrate": "GdAlO3", "film": "Cu2SnTe3", "fit": 1}, "method": "One abrupt interface between two stoichiometric slabs in vacuum, at 0 K, with the film strained to the substrate. Indices are on the axes of each space group's standard setting. Each crystal was relaxed beforehand in r²SCAN+rVV10 in VASP. The learned potential PET-MAD ranked its faces and endings, and with D3 chose the arrangement, and but for magnetic metals and some other magnets set the film's thinning and inner displacements and each slab's far face, which DFT holds as they are. r²SCAN+rVV10 in our DFT code (PAW, 480 eV, dipole correction) relaxed up to 6 Å on each side of the interface, and the same atoms of each slab alone, for up to three pairs of endings. The values are those of the pair with the highest work of separation less the cost of its two cuts, which is the potential's less what the bare slabs gain in DFT. Band edges are those of the unstrained bulk crystals in HSE06, plus any spin–orbit shift from r²SCAN in VASP, lined up by the atoms' potentials in each slab's middle, and followed to the interface along any field there.", "check_against_measurements": {"summary": "The barriers were compared with published measurements on 249 pairs, whatever face was measured and with a pair's two barriers related by its measured gap, and were 0.45 eV off for electrons and 0.53 for holes (root mean square), with the largest misses on wide gaps. Their differences between two substrates under one metal beat predicting none, though for electrons only narrowly without the gaps of over 5 eV, but those between two metals on one substrate didn't: they were 0.44 eV off against 0.38, though 70% of those measured at 0.2 eV or more had the right sign. The works were compared with those of 62 pairs, mostly from liquid drops on ceramics or glass and then raised by 28% (the median by which the solid metals' calculated surface energies exceed their liquids' measured surface tensions), and were 0.76 J/m² too high on average, most of all on nitrides, SiC and diamond, and their differences were worse than predicting none (1.04 against 0.54 J/m²). The dipole is unchecked. Where two metals' barriers were calculated to differ by 0.65 eV or more, the measured difference was typically a third of that, so a ranking of metals is the calculation's, and may not hold in real contacts. The 25 electron barriers that were calculated at 0.6 eV or less, with 1.5 eV or more for holes, were 0.5 eV too low on average. About a fifth of the library was added after this comparison: most of its magnets, ordered alloys and semimetals, every crystal of over 24 atoms, and those with Pr, Nd or a noble gas. Eleven electron barriers with those metals, seven of them Cr's, were then 0.77 eV off, or 0.43 without Cr on BN, which was 2.2 eV too low. Three more were stopped unfinished.", "properties": {"electron barrier": {"bar": "missed, with an error in a change of substrate of 0.63 eV, against a bar of 0.40 and 1.31 for predicting no change", "least_change_taken_as_resolved": "0.65 eV"}, "hole barrier": {"bar": "missed, with an error in a change of substrate of 0.80 eV, against a bar of 0.40 and 1.71 for predicting no change", "least_change_taken_as_resolved": "0.8 eV"}}, "failed": {"a barrier's change between two metals on one substrate": "an error of 0.44 eV, against a bar of 0.40 and 0.38 for predicting no change", "work of separation": "an error in a change of 1.04 J/m², against a bar of 0.45 and 0.54 for predicting no change"}}, "known_limit": "Against measurements of liquid metals on crystals with a gap, this method's works of separation did worse than predicting no change. They are those of ideal, clean faces, and can be many times the measured ones, above all on diamond, SiC and nitrides. Where our DFT code holds a lanthanide's 4f shell in the core, it uses pslibrary's PAW files with an added f projector. That projector was set by agreement with VASP, so a repeat in VASP isn't wholly independent.", "warnings": ["The 4f electrons of Gd are held in the core, as for a trivalent atom, by pslibrary's PAW files with an added f projector that was set by agreement with VASP.", "Nothing tests how far the two crystals would react in time, or whether this interface could be grown. Other faces, endings or oxygen contents can give very different values."], "caution": "Some of these results are doubtful; see the notes after them.", "substrate": {"formula": "GdAlO3", "space_group": "Pnma", "lattice_lengths_A": [5.278, 7.403, 5.214], "face": "(001)", "cells_in_the_ending": 1, "outer_planes_before_relaxing": "O₂, O at 0.7 Å, Gd₂Al₂ at 1.1 Å, O at 1.5 Å", "on_the_relaxed_bare_face": "each element's outermost atom lies at a depth of 0.0 Å for O, 0.8 Å for Gd and 1.0 Å for Al", "hse06_gap_eV": 6.84, "r2scan_rvv10_gap_without_spin_orbit_coupling_eV": 5.81, "spin_orbit_coupling_included": true, "bare_ionisation_energy_eV": 7.67, "bare_electron_affinity_eV": 0.83}, "film": {"formula": "Cu2SnTe3", "space_group": "Imm2", "lattice_lengths_A": [4.349, 12.919, 6.039], "face": "(010)", "cells_in_the_ending": 1, "outer_planes_before_relaxing": "CuTe, SnTe at 2.3 Å", "on_the_relaxed_bare_face": "each element's outermost atom lies at a depth of 0.0 Å for Te, 0.7 Å for Cu and 2.4 Å for Sn", "note": "The lattice lengths are the unstrained crystal's, and the bare levels the strained film's.", "bare_work_function_eV": 4.49}, "fit": "3 cells of Cu₂SnTe₃(010) on 2 of GdAlO₃(001), with [10-1] along [010], in 78.1 Å² and 176 atoms; the film is strained by +0.5% and −1.3% in the plane and +0.4% along its normal", "values": {"electron_barrier_eV": 3.46, "hole_barrier_eV": 3.38, "work_of_separation_J_per_m2": 0.42, "shortest_distance_across_A": 2.0, "interface_dipole_eV": 0.2}, "standard_errors": {"work_of_separation_J_per_m2": 0.06, "electron_barrier_eV": 0.23, "hole_barrier_eV": 0.23, "interface_dipole_eV": 0.01, "shortest_distance_across_A": 0.01}, "definitions": {"electron_barrier_eV": "The substrate's conduction edge less the Fermi level.", "hole_barrier_eV": "The Fermi level less the substrate's valence edge.", "work_of_separation_J_per_m2": "The energy to part the interface into two relaxed slabs, with the film still strained.", "shortest_distance_across_A": "The shortest distance between an atom of the substrate and one of the film.", "interface_dipole_eV": "How far joining raises the film's levels against the substrate's, from where a common vacuum level puts them.", "standard_errors": "Rough allowances for tied endings, a field in a slab, charge in r²SCAN's bands or a semimetal's gap on the k-mesh. They aren't statistical, and leave out the method's own error."}, "search": ["the learned potential PET-MAD, with D3's dispersion, relaxed 48 placings of 2 pairs of endings, and has a work of separation of 0.47 J/m² for this one", "GdAlO₃ ends, before relaxing and in one cell of its face, in O₂, O at 0.7 Å, Gd₂Al₂ at 1.1 Å, O at 1.5 Å", "Cu₂SnTe₃ ends, before relaxing and in one cell of its face, in CuTe, SnTe at 2.3 Å", "the potential has no spin, and was given Y in place of Gd"], "other_endings": ["in the same DFT with GdAlO₃ ending in O, O at 0.4 Å, O at 1.1 Å, Gd₂Al₂ at 1.5 Å (the cut goes through a plane of O₂, and leaves it partly filled, with O), which ranks 0.02 J/m² behind: electron barrier 2.99 eV, hole barrier 3.84 eV, dipole +0.22 eV and work of separation 0.54 J/m², with a bare ionisation energy of 8.11 eV for GdAlO₃ and Cu–O nearest across (its joined cell's furthest atom, of O, moved 0.85 Å)", "another pair of endings ties with the first, in this ranking or in the potential's alone, so its values could have come first"], "bonding": "shortest distance across 2.00 Å (Cu–O, the film's atom first); contacts within 1.17 times their covalent radii and 0.7 Å of both atoms' shortest: Cu–O 2.6 per nm² at 2.00–2.02 Å, Te–Gd 3.8 per nm² at 3.23–3.57 Å", "structure": {"cell_A": [[0.0, 7.403, 0.0], [-10.556, 0.0, 0.0], [0.0, 0.0, 44.8]], "symbols": "O O O Gd Al Al Gd O O O O O O Gd Al Al Gd O O O O O O Gd Al Al Gd O O O O O O Gd Al Al Gd O O O O O O Gd Al Al Gd O O O O O O Gd Al Al Gd O O O O O O Gd Al Al Gd O O O O O O Gd Al Al Gd O O O O O O Gd Al Al Gd O O O O O O Gd Al Al Gd O O O O O O Gd Al Al Gd O O O O O O Gd Al Al Gd O O O O O O Gd Al Al Gd O O O O O O Gd Al Al Gd O O O Te Cu Sn Te Cu Te Te Cu Sn Te Cu Te Te Cu Sn Te Cu Te Te Cu Sn Te Cu Te Te Cu Sn Te Cu Te Te Cu Sn Te Cu Te", "substrate_atoms": 140, "positions_from_the_learned_potential_A": [[-3.58, 3.58, 7.1], [-3.58, 0.13, 7.1], [-5.28, 5.55, 7.65], [-2.56, 1.85, 7.94], [-5.14, 7.35, 8.07], [-5.14, 3.75, 8.07], [-2.87, 5.55, 7.9], [-0.22, 1.85, 8.15], [-1.52, 3.98, 9.03], [-1.52, 7.12, 9.03], [-4.21, 3.98, 9.62], [-4.21, 7.12, 9.62], [-2.79, 1.85, 10.15], [-0.28, 5.55, 10.51], [-2.64, 0.0, 10.58], [-2.64, 3.7, 10.58], [-5.05, 1.85, 10.65], [-2.51, 5.55, 11.0], [-1.12, 3.37, 11.67], [-1.12, 0.33, 11.67], [-3.73, 3.38, 12.11], [-3.73, 0.32, 12.11], [-5.2, 5.55, 12.78], [-2.42, 1.85, 13.12], [-5.28, 0.0, 13.17], [-5.28, 3.7, 13.17], [-2.85, 5.55, 13.22], [-0.08, 1.85, 13.57], [-1.51, 4.0, 14.29], [-1.51, 7.1, 14.29], [-4.15, 4.0, 14.66], [-4.15, 7.1, 14.66], [-2.72, 1.85, 15.38], [-0.22, 5.55, 15.73], [-2.64, 0.0, 15.78], [-2.64, 3.7, 15.78], [-5.06, 1.85, 15.83], [-2.56, 5.55, 16.18], [-1.13, 3.4, 16.9], [-1.13, 0.3, 16.9], [-3.77, 3.4, 17.27], [-3.77, 0.3, 17.27], [-5.2, 5.55, 17.99], [-2.42, 1.85, 18.34], [-5.28, 0.0, 18.39], [-5.28, 3.7, 18.39], [-2.85, 5.55, 18.44], [-0.08, 1.85, 18.78], [-1.55, 4.02, 19.45], [-1.55, 7.08, 19.46], [-4.16, 4.03, 19.9], [-4.16, 7.08, 19.9], [-2.78, 1.85, 20.56], [-0.24, 5.54, 20.89], [-2.64, 0.0, 20.99], [-2.63, 3.69, 20.99], [-5.01, 1.86, 21.05], [-2.5, 5.55, 21.42], [-1.04, 3.41, 21.94], [-1.07, 0.32, 21.95], [-3.74, 3.38, 22.54], [-3.7, 0.29, 22.6], [-5.04, 5.54, 23.28], [-2.36, 1.86, 23.67], [-5.41, 0.02, 23.45], [-5.39, 3.67, 23.44], [-2.75, 5.56, 23.63], [-10.56, 1.86, 23.89], [-1.74, 3.83, 24.41], [-1.49, 7.24, 24.52], [-8.86, 3.58, 7.1], [-8.86, 0.13, 7.1], [-0.0, 5.55, 7.65], [-7.83, 1.85, 7.94], [-10.42, 7.35, 8.07], [-10.42, 3.75, 8.07], [-8.15, 5.55, 7.9], [-5.49, 1.85, 8.15], [-6.8, 3.98, 9.03], [-6.8, 7.12, 9.03], [-9.49, 3.98, 9.62], [-9.49, 7.12, 9.62], [-8.07, 1.85, 10.15], [-5.56, 5.55, 10.51], [-7.92, 0.0, 10.58], [-7.92, 3.7, 10.58], [-10.33, 1.85, 10.65], [-7.79, 5.55, 11.0], [-6.39, 3.37, 11.67], [-6.39, 0.33, 11.67], [-9.01, 3.38, 12.11], [-9.01, 0.32, 12.11], [-10.47, 5.55, 12.78], [-7.7, 1.85, 13.12], [0.0, 0.0, 13.17], [0.0, 3.7, 13.17], [-8.13, 5.55, 13.22], [-5.36, 1.85, 13.57], [-6.79, 4.0, 14.29], [-6.79, 7.1, 14.29], [-9.43, 4.0, 14.66], [-9.43, 7.1, 14.66], [-8.0, 1.85, 15.38], [-5.49, 5.55, 15.73], [-7.92, 0.0, 15.78], [-7.92, 3.7, 15.78], [-10.34, 1.85, 15.83], [-7.84, 5.55, 16.18], [-6.41, 3.4, 16.9], [-6.41, 0.3, 16.9], [-9.05, 3.4, 17.27], [-9.05, 0.3, 17.27], [-10.47, 5.55, 17.99], [-7.7, 1.85, 18.34], [0.0, 0.0, 18.39], [0.0, 3.7, 18.39], [-8.13, 5.55, 18.44], [-5.36, 1.85, 18.78], [-6.83, 4.02, 19.44], [-6.84, 7.09, 19.42], [-9.45, 4.01, 19.91], [-9.45, 7.09, 19.91], [-8.03, 1.86, 20.56], [-5.52, 5.55, 20.89], [-7.9, 0.01, 20.98], [-7.91, 3.7, 21.0], [-10.25, 1.87, 21.04], [-7.8, 5.56, 21.38], [-6.33, 3.47, 21.93], [-6.28, 0.23, 21.87], [-8.97, 3.42, 22.59], [-8.98, 0.3, 22.56], [-10.39, 5.57, 23.24], [-7.74, 1.83, 23.87], [-0.07, 0.06, 23.42], [-0.12, 3.67, 23.52], [-8.06, 5.55, 23.59], [-5.39, 1.86, 23.84], [-6.86, 3.95, 24.53], [-6.94, 7.19, 24.38], [-3.31, 3.01, 37.7], [-4.45, 5.13, 36.97], [-4.08, 1.96, 35.29], [-6.92, 1.68, 35.23], [-7.72, 0.58, 33.04], [-3.22, 3.17, 32.92], [-6.7, 1.94, 31.17], [-4.16, 1.83, 30.96], [-4.25, 5.6, 28.96], [-3.28, 2.96, 28.79], [-4.39, 1.49, 27.12], [-3.4, 6.69, 26.61], [-6.83, 5.48, 37.7], [-7.97, 0.19, 36.97], [-7.6, 4.43, 35.29], [-10.44, 4.14, 35.23], [-0.68, 3.05, 33.04], [-6.74, 5.63, 32.92], [-10.28, 4.43, 31.08], [-7.73, 4.27, 30.99], [-7.78, 0.57, 29.03], [-7.02, 5.26, 28.7], [-7.49, 4.26, 26.43], [-6.82, 1.87, 26.87], [-10.35, 0.54, 37.7], [-0.93, 2.66, 36.97], [-0.56, 6.9, 35.29], [-3.4, 6.61, 35.23], [-4.2, 5.52, 33.04], [-10.26, 0.7, 32.92], [-3.2, 6.88, 31.14], [-0.65, 6.82, 30.88], [-0.43, 3.25, 28.67], [-0.02, 0.44, 28.57], [-0.83, 6.71, 26.38], [-10.0, 4.59, 26.37]], "relaxed_positions_A": [[-3.58, 3.58, 7.1], [-3.58, 0.13, 7.1], [-5.28, 5.55, 7.65], [-2.56, 1.85, 7.94], [-5.14, 7.35, 8.07], [-5.14, 3.75, 8.07], [-2.87, 5.55, 7.9], [-0.22, 1.85, 8.15], [-1.52, 3.98, 9.03], [-1.52, 7.12, 9.03], [-4.21, 3.98, 9.62], [-4.21, 7.12, 9.62], [-2.79, 1.85, 10.15], [-0.28, 5.55, 10.51], [-2.64, 0.0, 10.58], [-2.64, 3.7, 10.58], [-5.05, 1.85, 10.65], [-2.51, 5.55, 11.0], [-1.12, 3.37, 11.67], [-1.12, 0.33, 11.67], [-3.73, 3.38, 12.11], [-3.73, 0.32, 12.11], [-5.2, 5.55, 12.78], [-2.42, 1.85, 13.12], [-5.28, 0.0, 13.17], [-5.28, 3.7, 13.17], [-2.85, 5.55, 13.22], [-0.08, 1.85, 13.57], [-1.51, 4.0, 14.29], [-1.51, 7.1, 14.29], [-4.15, 4.0, 14.66], [-4.15, 7.1, 14.66], [-2.72, 1.85, 15.38], [-0.22, 5.55, 15.73], [-2.64, 0.0, 15.78], [-2.64, 3.7, 15.78], [-5.06, 1.85, 15.83], [-2.56, 5.55, 16.18], [-1.13, 3.4, 16.9], [-1.13, 0.3, 16.9], [-3.77, 3.4, 17.27], [-3.77, 0.3, 17.27], [-5.2, 5.55, 17.99], [-2.42, 1.85, 18.34], [-5.28, 0.0, 18.39], [-5.28, 3.7, 18.39], [-2.85, 5.55, 18.44], [-0.08, 1.85, 18.78], [-1.51, 4.0, 19.49], [-1.52, 7.1, 19.49], [-4.14, 4.01, 19.88], [-4.15, 7.1, 19.89], [-2.76, 1.85, 20.62], [-0.2, 5.54, 20.95], [-2.65, 0.0, 21.0], [-2.64, 3.7, 21.0], [-5.05, 1.86, 21.04], [-2.53, 5.55, 21.39], [-1.1, 3.42, 22.03], [-1.12, 0.3, 22.03], [-3.78, 3.45, 22.53], [-3.76, 0.24, 22.56], [-5.09, 5.54, 23.39], [-2.51, 1.85, 23.73], [-5.42, 0.04, 23.53], [-5.4, 3.66, 23.53], [-2.72, 5.54, 23.64], [-10.44, 1.85, 23.98], [-1.76, 3.78, 24.5], [-1.53, 7.29, 24.6], [-8.86, 3.58, 7.1], [-8.86, 0.13, 7.1], [-0.0, 5.55, 7.65], [-7.83, 1.85, 7.94], [-10.42, 7.35, 8.07], [-10.42, 3.75, 8.07], [-8.15, 5.55, 7.9], [-5.49, 1.85, 8.15], [-6.8, 3.98, 9.03], [-6.8, 7.12, 9.03], [-9.49, 3.98, 9.62], [-9.49, 7.12, 9.62], [-8.07, 1.85, 10.15], [-5.56, 5.55, 10.51], [-7.92, 0.0, 10.58], [-7.92, 3.7, 10.58], [-10.33, 1.85, 10.65], [-7.79, 5.55, 11.0], [-6.39, 3.37, 11.67], [-6.39, 0.33, 11.67], [-9.01, 3.38, 12.11], [-9.01, 0.32, 12.11], [-10.47, 5.55, 12.78], [-7.7, 1.85, 13.12], [0.0, 0.0, 13.17], [0.0, 3.7, 13.17], [-8.13, 5.55, 13.22], [-5.36, 1.85, 13.57], [-6.79, 4.0, 14.29], [-6.79, 7.1, 14.29], [-9.43, 4.0, 14.66], [-9.43, 7.1, 14.66], [-8.0, 1.85, 15.38], [-5.49, 5.55, 15.73], [-7.92, 0.0, 15.78], [-7.92, 3.7, 15.78], [-10.34, 1.85, 15.83], [-7.84, 5.55, 16.18], [-6.41, 3.4, 16.9], [-6.41, 0.3, 16.9], [-9.05, 3.4, 17.27], [-9.05, 0.3, 17.27], [-10.47, 5.55, 17.99], [-7.7, 1.85, 18.34], [0.0, 0.0, 18.39], [0.0, 3.7, 18.39], [-8.13, 5.55, 18.44], [-5.36, 1.85, 18.78], [-6.79, 4.0, 19.5], [-6.8, 7.1, 19.47], [-9.43, 4.0, 19.9], [-9.43, 7.11, 19.89], [-8.02, 1.85, 20.62], [-5.47, 5.56, 20.96], [-7.9, 0.01, 20.99], [-7.92, 3.7, 21.01], [-10.31, 1.87, 21.04], [-7.81, 5.56, 21.38], [-6.4, 3.44, 22.05], [-6.34, 0.25, 21.97], [-9.04, 3.47, 22.57], [-9.04, 0.25, 22.55], [-10.45, 5.57, 23.34], [-7.84, 1.84, 23.86], [-0.1, 0.07, 23.49], [-0.15, 3.65, 23.59], [-8.05, 5.55, 23.62], [-5.19, 1.86, 23.99], [-6.89, 3.9, 24.6], [-6.96, 7.25, 24.45], [-3.38, 3.01, 37.76], [-4.51, 5.13, 37.03], [-4.15, 1.96, 35.34], [-6.98, 1.67, 35.29], [-7.78, 0.58, 33.1], [-3.29, 3.16, 32.98], [-6.78, 1.94, 31.24], [-4.23, 1.82, 31.01], [-4.3, 5.56, 29.07], [-3.33, 2.93, 28.85], [-4.48, 1.43, 27.23], [-3.49, 6.64, 26.69], [-6.9, 5.47, 37.76], [-8.03, 0.19, 37.03], [-7.67, 4.43, 35.34], [-10.5, 4.14, 35.29], [-0.74, 3.04, 33.1], [-6.81, 5.63, 32.98], [-10.35, 4.43, 31.16], [-7.81, 4.26, 31.06], [-7.84, 0.53, 29.12], [-7.07, 5.21, 28.79], [-7.49, 4.23, 26.48], [-6.91, 1.83, 26.95], [-10.42, 0.54, 37.76], [-1.0, 2.66, 37.03], [-0.63, 6.9, 35.34], [-3.46, 6.61, 35.29], [-4.26, 5.51, 33.1], [-10.32, 0.7, 32.98], [-3.25, 6.89, 31.23], [-0.71, 6.8, 30.96], [-0.46, 3.26, 28.72], [-0.09, 0.43, 28.67], [-0.93, 6.75, 26.45], [-10.01, 4.66, 26.46]], "largest_force_eV_per_A": 0.079}, "notes_on_the_results": {"warnings": ["Cu₂SnTe₃ has few states at its Fermi level, which its faces, strain or doping can therefore move, and it's calculated without spin–orbit coupling."]}, "run_times": ["structure search with the learned potential PET-MAD and D3 (176 atoms): 607 s on 16 vCPUs (AMD EPYC).", "r²SCAN+rVV10 potentials and edges of a bulk crystal in our DFT code (20 atoms): 5 s on 16 vCPUs (AMD EPYC).", "HSE06 band edges of a bulk crystal in our DFT code (20 atoms): 28 s on 16 vCPUs (AMD EPYC).", "r²SCAN+rVV10 relaxation of a slab in our DFT code, 4 runs (140 to 176 atoms): 767 to 2,474 s each on 16 vCPUs (AMD EPYC, Intel Xeon).", "r²SCAN+rVV10 single point of a slab in our DFT code, 4 runs (140 to 176 atoms): 265 to 3,152 s each on 60 vCPUs (AMD EPYC, Intel Xeon).", "r²SCAN+rVV10 relaxation of a slab in our DFT code (36 atoms): 46 s on 16 vCPUs (Intel Xeon).", "r²SCAN+rVV10 single point of a slab in our DFT code (36 atoms): 149 s on 16 vCPUs (AMD EPYC)."]}